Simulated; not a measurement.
{"formula": "CaPt4Al6", "space_group": "P-6m2", "property": "orbital make-up of the electronic states", "method": {"name": "r²SCAN, with Löwdin's projections of the states", "program": "our DFT code", "known_error": "In our tests on 61 crystals, our DFT code and VASP agreed within 0.05 eV on a centre and 1 point on a share nine times in ten, but another choice of orbitals often changes a share by 10 to 60% of itself, and typically moves a centre by 0.1 eV, or by 0.3 for an early metal's d and 0.7 for a metal's p."}, "notes": ["Our DFT code projects the states on free atoms' orbitals, made orthogonal by Löwdin's method, and our own script averages over energy, so counts and shares are approximate.", "A shell's centre is the mean energy of the middle 80% of its filled states, over all its element's atoms, and its marks are the means around their 10% and 90% points. Its count includes its share of the bonds, so a formally empty shell has one too.", "Energies are from the Fermi level, and states are counted down to −12 eV, or −17 for Al 3p. A shell may have gaps between its marks, so its centre is a mean and needn't be a level. Weight in a distant band can pull a mark far out, and the centre too.", "Densities of states are of both spins, and are converged to about 5%, except beside narrow peaks and in dips. Those at the Fermi level are averaged over about 0.1 eV, so beside a steep edge they take in its tail.", "The rest of the states lies in shells that aren't named, such as most elements' outer s, or in no orbital, as between the atoms. Most metals' empty p shells aren't projected on, so their neighbours' counts and shares take in part of that weight.", "The empty d shell of Ca is projected on for the shares, and not for the counts.", "The d shell of Ca is wide enough to take in part of the neighbours' states, so its weight at the Fermi level can be too high.", "These states are calculated without spin–orbit coupling, which would split Pt 5d."], "values": {"filled_shells": {"Pt 5d": {"electrons_per_atom": 9.1, "centre_eV": -4.12, "lower_mark_eV": -5.9, "upper_mark_eV": -2.4}, "Al 3p": {"electrons_per_atom": 2.2, "centre_eV": -4.0, "lower_mark_eV": -8.1, "upper_mark_eV": -0.6}}, "states_at_the_fermi_level_per_eV_per_atom": 0.41, "mean_states_per_eV_per_atom_in_ranges_from_the_fermi_level": {"−1.5 to 0 eV": 0.36, "−0.3 to 0 eV": 0.37, "0 to 0.3 eV": 0.34, "0 to 1.5 eV": 0.26}, "shares_at_the_fermi_level_percent": {"Al 3p": 51, "Pt 5d": 18, "Ca 3d": 7, "the rest": 24}, "states_at_the_fermi_level_per_eV_per_atom_of_its_element": {"Ca 3d": 0.33, "Pt 5d": 0.21, "Al 3p": 0.38}}, "structure": {"cell": {"a": 7.273, "c": 4.016}, "sites": [["Ca", "1a", 0, 0, 0], ["Pt", "1c", "1/3", "2/3", 0], ["Pt", "3k", 0.7984, 0.2016, 0.5], ["Al", "3j", 0.5335, 0.4665, 0], ["Al", "3k", 0.1992, 0.8008, 0.5]], "relaxed_in": "r²SCAN", "starting_structure": "a guess, made by putting other elements into another crystal's structure, and relaxing or resizing it with learned potentials"}, "ground_state": {"method": "r²SCAN", "program": "our DFT code", "energy_above_hull_meV_per_atom": 28, "magnetic_order": "none"}, "notes_on_the_results": {"notes": ["Within 1.5 eV of the Fermi level the density of states, per eV and atom and averaged over about 0.1 eV, is highest (0.42) at −0.05 eV. Within 1.5 eV of the Fermi level it is lowest (0.16) at +1.45 eV."]}, "run_times": {"this_property": ["Our DFT code, r²SCAN single point with density of states, 2 runs (11 atoms, 324 k-points, 1,936-point k-mesh for the density of states): 20 s each on 16 vCPUs (AMD EPYC).", "Of these, the runs added for the analysis of the shells (methods run: r²SCAN) used 5.3 vCPU-minutes.", "Of these, the runs added for the analysis of the Fermi level (methods run: r²SCAN) used 5.3 vCPU-minutes.", "A calculation may also rest on runs that weren't added for it."]}}